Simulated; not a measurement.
{"series": "Adsorption of AlMe2(OiPr) on the Cl-ended (100) faces of Si and Ge", "what_changes": "the share of Ge", "about": "These values are gathered from the members' own records, and the series may have further members that aren't given here. A pair of members is compared in the methods that have both. The methods disagree on it if two put it in opposite orders, each by more than any stated margin, and it's otherwise too close to tell if one is within that margin. Signs are counted likewise. A percentage is null where the mean size is within the margin. Agreement between methods doesn't show that they're right.", "quantities": [{"quantity": "adsorption energy, in eV", "methods_and_checks": ["Plane-wave PAW DFT, with one adsorbate in a periodic slab's cell. A learned potential proposed the poses, r²SCAN+rVV10 relaxed the best, and the other functionals took its lowest structure, which they relaxed again on metals and left as it was elsewhere, so another form may be lower in them. Each value is for the lowest structure found in which the adsorbate stays whole, counted from the clean slab and the free adsorbate, and is negative for binding. A member that reacted in every start, or in effect in its lowest structure, is missing. Reactions weren't searched for and no barrier was calculated, so a member with no remark on a lower product may be only metastable too. Members can also differ in their cell, as each one's coverage shows, and unlike surfaces in their slab's thickness and in how fully they're ended."], "members": [{"member": "Si(100)-(2×1), with one Cl on each dimer atom", "note": "0.8 per nm²; no bond to the surface; counted from the monomer, though its vapour can be largely dimers; the search also met a lower product of a reaction, at -1.47 eV in r²SCAN+rVV10; its class is unchecked against measurements", "r²SCAN+rVV10": -0.48, "rev-vdW-DF2": -0.42, "RPBE-D3": -0.41, "HSE06-D3": -0.52, "ωB97M-V": -0.53}, {"member": "Si₀.₅Ge₀.₅(100)-(2×1), with one Cl on each dimer atom", "note": "0.8 per nm²; Al partly bonded to the surface's Cl at 2.89 Å; counted from the monomer, though its vapour can be largely dimers; the search also met a lower product of a reaction, at -1.57 eV in r²SCAN+rVV10; its class is unchecked against measurements", "r²SCAN+rVV10": -0.52, "rev-vdW-DF2": -0.45, "RPBE-D3": -0.42, "HSE06-D3": -0.55, "ωB97M-V": -0.55}, {"member": "Ge(100)-(2×1), with one Cl on each dimer atom", "note": "0.8 per nm²; no bond to the surface; counted from the monomer, though its vapour can be largely dimers; the search also met a lower product of a reaction, at -1.00 eV in r²SCAN+rVV10; its class is unchecked against measurements", "r²SCAN+rVV10": -0.49, "rev-vdW-DF2": -0.43, "RPBE-D3": -0.4, "HSE06-D3": -0.53, "ωB97M-V": -0.52}], "agreement": {"margin": 0.05, "all methods": {"on_each_member's_sign": {"agree": 3, "disagree": 0}, "on_each_pair's_order": {"agree": 0, "disagree": 0, "too_close_to_tell": 3}}, "rev-vdW-DF2 against r²SCAN+rVV10": {"on_each_member's_sign": {"agree": 3, "disagree": 0}, "on_each_pair's_order": {"agree": 0, "disagree": 0, "too_close_to_tell": 3}, "mean_difference": 0.0633, "mean_absolute_difference_as_percent_of_the_mean_size": 12.8, "mean_absolute_difference_in_changes_between_members_as_percent_of_their_mean_size": null}, "RPBE-D3 against r²SCAN+rVV10": {"on_each_member's_sign": {"agree": 3, "disagree": 0}, "on_each_pair's_order": {"agree": 0, "disagree": 0, "too_close_to_tell": 3}, "mean_difference": 0.0867, "mean_absolute_difference_as_percent_of_the_mean_size": 17.4, "mean_absolute_difference_in_changes_between_members_as_percent_of_their_mean_size": null}, "HSE06-D3 against r²SCAN+rVV10": {"on_each_member's_sign": {"agree": 3, "disagree": 0}, "on_each_pair's_order": {"agree": 0, "disagree": 0, "too_close_to_tell": 3}, "mean_difference": -0.0367, "mean_absolute_difference_as_percent_of_the_mean_size": 7.4, "mean_absolute_difference_in_changes_between_members_as_percent_of_their_mean_size": null}, "ωB97M-V against r²SCAN+rVV10": {"on_each_member's_sign": {"agree": 3, "disagree": 0}, "on_each_pair's_order": {"agree": 0, "disagree": 0, "too_close_to_tell": 3}, "mean_difference": -0.0367, "mean_absolute_difference_as_percent_of_the_mean_size": 7.4, "mean_absolute_difference_in_changes_between_members_as_percent_of_their_mean_size": null}}}]}